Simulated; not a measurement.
{"formula": "Cs2TaSeCl5", "space_group": "I4mm", "property": "effective masses", "method": {"name": "r²SCAN+rVV10 without spin–orbit coupling or phonons, as the bare bands' conductivity masses, averaged over each edge's carriers at 300 K", "program": "The DFT code and BoltzTraP2 26.3.1", "known_error": "In our tests against HSE06 with spin–orbit coupling, r²SCAN's mean masses were 8% off for the electrons of 12 semiconductors and 13% off for the holes of nine, which were mostly too light."}, "notes": ["A carrier's mass is the harmonic mean over directions.", "The distance to the next band is the least at one k-point, among the states within 0.1 eV of the edge.", "Spin–orbit coupling on its heavy atoms can change the masses markedly.", "Spin–orbit coupling splits a degenerate valence top, and can make the holes' density-of-states mass lighter.", "Coordinates of k are in the reciprocal axes of the conventional cell.", "The remaining notes are on the crystal's structure and ground state.", "The gap of a halide in r²SCAN+rVV10 is typically 25 to 35% too narrow, by our tests.", "With spin–orbit coupling a gap in r²SCAN+rVV10 is usually too narrow, so it needn't be nearer the real one than the gap without."], "structure": {"cell": {"a": 7.261, "c": 10.392}, "sites": [["Cs", "4b", 0, 0.5, 0], ["Ta", "2a", 0, 0, 0.2283], ["Se", "2a", 0, 0, 0.0035], ["Cl", "2a", 0, 0, 0.4763], ["Cl", "8c", 0.2331, 0.2331, 0.2518]], "relaxed_in": "r²SCAN+rVV10", "starting_structure": "a guess, made by putting other elements into another crystal's structure, and relaxing or resizing it with learned potentials"}, "values": {"electron_mass_mₑ": 2.3, "electron_masses_by_direction_mₑ": {"in the ab plane": 1.6, "along c": 17}, "electron_density_of_states_mass_mₑ": 3.0, "effective_density_of_conduction_states_at_300_K_per_cm3": 1.3e+20, "conduction_bottom_at": "zone-boundary point k = (0, 0, 1)", "distance_to_the_next_conduction_band_eV": 0.48, "hole_mass_mₑ": 1.8, "hole_masses_by_direction_mₑ": {"in the ab plane": 2.2, "along c": 1.4}, "hole_density_of_states_mass_mₑ": 2.8, "effective_density_of_valence_states_at_300_K_per_cm3": 1.2e+20, "valence_top_at": "Γ", "distance_to_the_next_valence_band_eV": 0.0}, "ground_state": {"method": "r²SCAN+rVV10", "program": "dft", "energy_above_hull_meV_per_atom": 0, "magnetic_order": "none"}, "notes_on_the_results": {"notes": ["Two bands meet at the valence top, to within 5 meV."]}, "run_times": {"this_property": ["r²SCAN+rVV10 single point with band energies (9 atoms, 75 k-points, bands at 27 k-points): 15 s on 4 vCPUs (Intel Xeon).", "r²SCAN+rVV10 single point with band energies, 4 runs (9 atoms, 75 k-points): from 9 s (bands at 77 k-points) to 21 s (bands at 161 k-points) on 16 vCPUs (Intel Xeon), summing to 66 s.", "BoltzTraP2, band interpolation and Boltzmann transport (9 atoms, 4 bands, 229 irreducible k-points): 4 s on 4 vCPUs (AMD EPYC).", "Together these used 19 vCPU-minutes."]}}